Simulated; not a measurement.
{"series": "Diffusion of Te along grain boundaries of Ir (fcc)", "what_changes": "the boundary", "about": "These values are gathered from the members' own records, and the series may have further members that aren't given here. A pair of members is compared in the methods that have both. The methods disagree on it if two put it in opposite orders, each by more than any stated margin, and it's otherwise too close to tell if one is within that margin. Signs are counted likewise. A percentage is null where the mean size is within the margin. Agreement between methods doesn't show that they're right.", "quantities": [{"quantity": "activation energy in the easiest direction, in eV", "methods_and_checks": ["r²SCAN forms and saddles in the DFT code, from a learned potential's search, with the other methods as single points on those structures, scaled to their own lattices. They're at 0 K, with one defect in a small periodic cell. Each activation energy counts from the lowest state in its own cell, so a boundary that binds the mover can have a higher one than the crystal and still carry more. H, B, C, N and O were made to travel only as interstitials. This sort missed its lab check, of activation energies in metals. Differences between guests in one metal were off by 0.41 eV, or 148% of their measured size. Differences between metals' self-diffusion were off by 0.50 eV, or 54% of their measured size. Most guests' measurements are of the triple product, which includes segregation, and were compared with the route's top over the guest in the perfect crystal. The median of three of our higher-energy boundaries stood for a polycrystal. Each was taken in its easiest direction, though a real polycrystal needs the harder ones too."], "members": [{"member": "Σ11 (113)[1-10] symmetric tilt boundary", "r²SCAN": 2.42, "PBEsol": 2.67, "RPBE": 2.26}, {"member": "Σ5 (210)[001] symmetric tilt boundary", "r²SCAN": 2.3, "PBEsol": 2.56, "RPBE": 2.2}, {"member": "Σ5 (310)[001] symmetric tilt boundary", "r²SCAN": 2.41, "PBEsol": 2.67, "RPBE": 2.32}], "agreement": {"margin": 0.05, "all methods": {"on_each_member's_sign": {"agree": 3, "disagree": 0}, "on_each_pair's_order": {"agree": 2, "disagree": 0, "too_close_to_tell": 1}}, "PBEsol against r²SCAN": {"on_each_member's_sign": {"agree": 3, "disagree": 0}, "on_each_pair's_order": {"agree": 2, "disagree": 0, "too_close_to_tell": 1}, "mean_difference": 0.257, "mean_absolute_difference_as_percent_of_the_mean_size": 10.8, "mean_absolute_difference_in_changes_between_members_as_percent_of_their_mean_size": 8.3}, "RPBE against r²SCAN": {"on_each_member's_sign": {"agree": 3, "disagree": 0}, "on_each_pair's_order": {"agree": 2, "disagree": 0, "too_close_to_tell": 1}, "mean_difference": -0.117, "mean_absolute_difference_as_percent_of_the_mean_size": 4.9, "mean_absolute_difference_in_changes_between_members_as_percent_of_their_mean_size": 58.3}}}, {"quantity": "segregation energy of the lowest state, in eV (negative where it's bound)", "methods_and_checks": ["r²SCAN forms and saddles in the DFT code, from a learned potential's search, with the other methods as single points on those structures, scaled to their own lattices. They're at 0 K, with one defect in a small periodic cell. Each activation energy counts from the lowest state in its own cell, so a boundary that binds the mover can have a higher one than the crystal and still carry more. H, B, C, N and O were made to travel only as interstitials. This sort missed its lab check, of activation energies in metals. Differences between guests in one metal were off by 0.41 eV, or 148% of their measured size. Differences between metals' self-diffusion were off by 0.50 eV, or 54% of their measured size. Most guests' measurements are of the triple product, which includes segregation, and were compared with the route's top over the guest in the perfect crystal. The median of three of our higher-energy boundaries stood for a polycrystal. Each was taken in its easiest direction, though a real polycrystal needs the harder ones too."], "members": [{"member": "Σ11 (113)[1-10] symmetric tilt boundary", "r²SCAN": -0.88, "PBEsol": -0.88, "RPBE": -0.82}, {"member": "Σ5 (210)[001] symmetric tilt boundary", "r²SCAN": -1.59, "PBEsol": -1.6, "RPBE": -1.55}, {"member": "Σ5 (310)[001] symmetric tilt boundary", "r²SCAN": -1.77, "PBEsol": -1.87, "RPBE": -1.73}], "agreement": {"margin": 0.05, "all methods": {"on_each_member's_sign": {"agree": 3, "disagree": 0}, "on_each_pair's_order": {"agree": 3, "disagree": 0}}, "PBEsol against r²SCAN": {"on_each_member's_sign": {"agree": 3, "disagree": 0}, "on_each_pair's_order": {"agree": 3, "disagree": 0}, "mean_difference": -0.0367, "mean_absolute_difference_as_percent_of_the_mean_size": 2.6, "mean_absolute_difference_in_changes_between_members_as_percent_of_their_mean_size": 11.2}, "RPBE against r²SCAN": {"on_each_member's_sign": {"agree": 3, "disagree": 0}, "on_each_pair's_order": {"agree": 3, "disagree": 0}, "mean_difference": 0.0467, "mean_absolute_difference_as_percent_of_the_mean_size": 3.3, "mean_absolute_difference_in_changes_between_members_as_percent_of_their_mean_size": 2.2}}}, {"quantity": "activation energy in the easiest direction less the perfect crystal's, in eV", "methods_and_checks": ["r²SCAN forms and saddles in the DFT code, from a learned potential's search, with the other methods as single points on those structures, scaled to their own lattices. They're at 0 K, with one defect in a small periodic cell. Each activation energy counts from the lowest state in its own cell, so a boundary that binds the mover can have a higher one than the crystal and still carry more. H, B, C, N and O were made to travel only as interstitials. This sort missed its lab check, of activation energies in metals. Differences between guests in one metal were off by 0.41 eV, or 148% of their measured size. Differences between metals' self-diffusion were off by 0.50 eV, or 54% of their measured size. Most guests' measurements are of the triple product, which includes segregation, and were compared with the route's top over the guest in the perfect crystal. The median of three of our higher-energy boundaries stood for a polycrystal. Each was taken in its easiest direction, though a real polycrystal needs the harder ones too."], "members": [{"member": "Σ11 (113)[1-10] symmetric tilt boundary", "r²SCAN": -1.14, "PBEsol": -1.25, "RPBE": -1.08}, {"member": "Σ5 (210)[001] symmetric tilt boundary", "r²SCAN": -1.26, "PBEsol": -1.36, "RPBE": -1.14}, {"member": "Σ5 (310)[001] symmetric tilt boundary", "r²SCAN": -1.15, "PBEsol": -1.25, "RPBE": -1.02}], "agreement": {"margin": 0.05, "all methods": {"on_each_member's_sign": {"agree": 3, "disagree": 0}, "on_each_pair's_order": {"agree": 2, "disagree": 0, "too_close_to_tell": 1}}, "PBEsol against r²SCAN": {"on_each_member's_sign": {"agree": 3, "disagree": 0}, "on_each_pair's_order": {"agree": 2, "disagree": 0, "too_close_to_tell": 1}, "mean_difference": -0.103, "mean_absolute_difference_as_percent_of_the_mean_size": 8.7, "mean_absolute_difference_in_changes_between_members_as_percent_of_their_mean_size": 8.3}, "RPBE against r²SCAN": {"on_each_member's_sign": {"agree": 3, "disagree": 0}, "on_each_pair's_order": {"agree": 2, "disagree": 0, "too_close_to_tell": 1}, "mean_difference": 0.103, "mean_absolute_difference_as_percent_of_the_mean_size": 8.7, "mean_absolute_difference_in_changes_between_members_as_percent_of_their_mean_size": 58.3}}}, {"quantity": "activation energy of that mover's dilute flux in the easiest direction less the perfect crystal's, in eV (with the segregation energy counted)", "methods_and_checks": ["r²SCAN forms and saddles in the DFT code, from a learned potential's search, with the other methods as single points on those structures, scaled to their own lattices. They're at 0 K, with one defect in a small periodic cell. Each activation energy counts from the lowest state in its own cell, so a boundary that binds the mover can have a higher one than the crystal and still carry more. H, B, C, N and O were made to travel only as interstitials. This sort missed its lab check, of activation energies in metals. Differences between guests in one metal were off by 0.41 eV, or 148% of their measured size. Differences between metals' self-diffusion were off by 0.50 eV, or 54% of their measured size. Most guests' measurements are of the triple product, which includes segregation, and were compared with the route's top over the guest in the perfect crystal. The median of three of our higher-energy boundaries stood for a polycrystal. Each was taken in its easiest direction, though a real polycrystal needs the harder ones too."], "members": [{"member": "Σ11 (113)[1-10] symmetric tilt boundary", "r²SCAN": -2.02, "PBEsol": -2.14, "RPBE": -1.9}, {"member": "Σ5 (210)[001] symmetric tilt boundary", "r²SCAN": -2.85, "PBEsol": -2.96, "RPBE": -2.7}, {"member": "Σ5 (310)[001] symmetric tilt boundary", "r²SCAN": -2.93, "PBEsol": -3.12, "RPBE": -2.76}], "agreement": {"margin": 0.05, "all methods": {"on_each_member's_sign": {"agree": 3, "disagree": 0}, "on_each_pair's_order": {"agree": 3, "disagree": 0}}, "PBEsol against r²SCAN": {"on_each_member's_sign": {"agree": 3, "disagree": 0}, "on_each_pair's_order": {"agree": 3, "disagree": 0}, "mean_difference": -0.14, "mean_absolute_difference_as_percent_of_the_mean_size": 5.4, "mean_absolute_difference_in_changes_between_members_as_percent_of_their_mean_size": 8.8}, "RPBE against r²SCAN": {"on_each_member's_sign": {"agree": 3, "disagree": 0}, "on_each_pair's_order": {"agree": 3, "disagree": 0}, "mean_difference": 0.147, "mean_absolute_difference_as_percent_of_the_mean_size": 5.6, "mean_absolute_difference_in_changes_between_members_as_percent_of_their_mean_size": 5.5}}}]}